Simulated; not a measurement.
{"material": "Fm-3m YH₂(110) on I4/mmm Ca₄Bi₂O(001)", "family": "metals on semiconductors and insulators", "design": {"substrate": "Ca4Bi2O", "film": "YH2", "fit": 1}, "method": "One abrupt interface between two stoichiometric slabs in vacuum, at 0 K, with the film strained to the substrate. Indices are on the axes of each space group's standard setting. Each crystal was relaxed beforehand in r²SCAN+rVV10 in VASP. The learned potential PET-MAD ranked its faces and endings, and with D3 chose the arrangement, and but for magnetic metals and some other magnets set the film's thinning and inner displacements and each slab's far face, which DFT holds as they are. r²SCAN+rVV10 in our DFT code (PAW, 480 eV, dipole correction) relaxed up to 6 Å on each side of the interface, and the same atoms of each slab alone, for up to three pairs of endings. The values are those of the pair with the highest work of separation less the cost of its two cuts, which is the potential's less what the bare slabs gain in DFT. Band edges are those of the unstrained bulk crystals in HSE06, plus any spin–orbit shift from r²SCAN in VASP, lined up by the atoms' potentials in each slab's middle, and followed to the interface along any field there.", "check_against_measurements": {"summary": "The barriers were compared with published measurements on 249 pairs, whatever face was measured and with a pair's two barriers related by its measured gap, and were 0.45 eV off for electrons and 0.53 for holes (root mean square), with the largest misses on wide gaps. Their differences between two substrates under one metal beat predicting none, though for electrons only narrowly without the gaps of over 5 eV, but those between two metals on one substrate didn't: they were 0.44 eV off against 0.38, though 70% of those measured at 0.2 eV or more had the right sign. The works were compared with those of 62 pairs, mostly from liquid drops on ceramics or glass and then raised by 28% (the median by which the solid metals' calculated surface energies exceed their liquids' measured surface tensions), and were 0.76 J/m² too high on average, most of all on nitrides, SiC and diamond, and their differences were worse than predicting none (1.04 against 0.54 J/m²). The dipole is unchecked. Where two metals' barriers were calculated to differ by 0.65 eV or more, the measured difference was typically a third of that, so a ranking of metals is the calculation's, and may not hold in real contacts. The 25 electron barriers that were calculated at 0.6 eV or less, with 1.5 eV or more for holes, were 0.5 eV too low on average. About a fifth of the library was added after this comparison: most of its magnets, ordered alloys and semimetals, every crystal of over 24 atoms, and those with Pr, Nd or a noble gas. Eleven electron barriers with those metals, seven of them Cr's, were then 0.77 eV off, or 0.43 without Cr on BN, which was 2.2 eV too low. Three more were stopped unfinished.", "properties": {"electron barrier": {"bar": "missed, with an error in a change of substrate of 0.63 eV, against a bar of 0.40 and 1.31 for predicting no change", "least_change_taken_as_resolved": "0.65 eV"}, "hole barrier": {"bar": "missed, with an error in a change of substrate of 0.80 eV, against a bar of 0.40 and 1.71 for predicting no change", "least_change_taken_as_resolved": "0.8 eV"}}, "failed": {"a barrier's change between two metals on one substrate": "an error of 0.44 eV, against a bar of 0.40 and 0.38 for predicting no change", "work of separation": "an error in a change of 1.04 J/m², against a bar of 0.45 and 0.54 for predicting no change"}}, "known_limit": "Against measurements of liquid metals on crystals with a gap, this method's works of separation did worse than predicting no change. They are those of ideal, clean faces, and can be many times the measured ones, above all on diamond, SiC and nitrides. Our DFT code often warns that a k-mesh, which is shifted off Γ, lacks the crystal's symmetry. For 107 bulk crystals with that warning, the HSE06 gaps were within 0.1 eV of VASP's. Its effect on the slabs is untested.", "warnings": ["Nothing tests how far the two crystals would react in time, or whether this interface could be grown. Other faces, endings or oxygen contents can give very different values."], "caution": "Some of these results are doubtful; see the notes after them.", "substrate": {"formula": "Ca4Bi2O", "space_group": "I4/mmm", "lattice_lengths_A": [4.722, 4.722, 16.466], "face": "(001)", "cells_in_the_ending": 1, "outer_planes_before_relaxing": "Ca, Bi at 0.4 Å, Ca₂O at 2.7 Å", "on_the_relaxed_bare_face": "each element's outermost atom lies at a depth of 0.0 Å for Ca, 0.2 Å for Bi and 2.5 Å for O", "hse06_gap_eV": 0.92, "r2scan_rvv10_gap_without_spin_orbit_coupling_eV": 1.15, "spin_orbit_coupling_included": true, "bare_ionisation_energy_eV": 3.53, "bare_electron_affinity_eV": 2.6}, "film": {"formula": "YH2", "space_group": "Fm-3m", "lattice_lengths_A": [5.192, 5.192, 5.192], "face": "(110)", "cells_in_the_ending": 1, "outer_planes_before_relaxing": "YH₂, YH₂ at 1.8 Å", "on_the_relaxed_bare_face": "each element's outermost atom lies at a depth of 0.0 Å for H and 0.3 Å for Y", "note": "The lattice lengths are the unstrained crystal's, and the bare levels the strained film's.", "bare_work_function_eV": 1.75}, "fit": "6 cells of YH₂(110) on 5 of Ca₄Bi₂O(001), with [1-10] along [2-10], in 111.5 Å² and 231 atoms; the film is strained by +1.7% and −4.1% in the plane and −0.2% along its normal", "values": {"electron_barrier_eV": 0.57, "hole_barrier_eV": 0.35, "work_of_separation_J_per_m2": 0.8, "shortest_distance_across_A": 2.27, "interface_dipole_eV": -1.42}, "standard_errors": {}, "definitions": {"electron_barrier_eV": "The substrate's conduction edge less the Fermi level.", "hole_barrier_eV": "The Fermi level less the substrate's valence edge.", "work_of_separation_J_per_m2": "The energy to part the interface into two relaxed slabs, with the film still strained.", "shortest_distance_across_A": "The shortest distance between an atom of the substrate and one of the film.", "interface_dipole_eV": "How far joining raises the film's levels against the substrate's, from where a common vacuum level puts them."}, "search": ["the learned potential PET-MAD, with D3's dispersion, relaxed 32 placings, and has a work of separation of 1.11 J/m² for this one", "Ca₄Bi₂O ends, before relaxing and in one cell of its face, in Ca, Bi at 0.4 Å, Ca₂O at 2.7 Å", "YH₂ ends, before relaxing and in one cell of its face, in YH₂, YH₂ at 1.8 Å"], "other_endings": [], "bonding": "shortest distance across 2.27 Å (H–Ca, the film's atom first); contacts within 1.17 times their covalent radii and 0.7 Å of both atoms' shortest: H–Ca 3.6 per nm² at 2.27–2.33 Å, Y–Bi 5.4 per nm² at 3.23–3.90 Å", "structure": {"cell_A": [[4.722, 9.444, 0.0], [-9.444, 4.722, 0.0], [0.0, 0.0, 50.4]], "symbols": "Ca Bi Ca Ca O Bi Ca Ca Bi Ca Ca O Bi Ca Ca Bi Ca Ca O Bi Ca Ca Bi Ca Ca O Bi Ca Ca Bi Ca Ca O Bi Ca Ca Bi Ca Ca O Bi Ca Ca Bi Ca Ca O Bi Ca Ca Bi Ca Ca O Bi Ca Ca Bi Ca Ca O Bi Ca Ca Bi Ca Ca O Bi Ca Ca Bi Ca Ca O Bi Ca Ca Bi Ca Ca O Bi Ca Ca Bi Ca Ca O Bi Ca Ca Bi Ca Ca O Bi Ca Ca Bi Ca Ca O Bi Ca Y H H Y H H Y H H Y H H Y H H Y H H Y H H Y H H Y H H Y H H Y H H Y H H Y H H Y H H Y H H Y H H Y H H Y H H Y H H Y H H Y H H Y H H Y H H Y H H Y H H Y H H Y H H Y H H Y H H Y H H Y H H Y H H Y H H Y H H Y H H Y H H Y H H Y H H Y H H Y H H Y H H Y H H", "substrate_atoms": 105, "positions_from_the_learned_potential_A": [[-4.72, 4.72, 7.48], [-2.37, 7.08, 7.63], [-2.36, 4.72, 10.01], [-4.72, 7.08, 10.01], [-4.72, 4.72, 9.95], [-2.36, 7.08, 12.33], [-4.72, 4.72, 12.7], [-2.36, 7.08, 15.56], [-4.72, 4.72, 15.93], [-4.72, 7.08, 18.25], [-2.36, 4.72, 18.25], [-2.36, 7.08, 18.25], [-4.72, 4.72, 20.56], [-2.36, 7.08, 20.93], [-4.72, 4.72, 23.79], [-2.36, 7.08, 24.16], [-2.36, 4.72, 26.41], [-4.73, 7.09, 26.5], [-4.69, 4.68, 26.56], [-2.48, 7.17, 28.95], [0.02, 9.45, 29.68], [-4.72, 9.44, 7.48], [-2.37, 11.8, 7.63], [-2.36, 9.44, 10.01], [-4.72, 11.8, 10.01], [-4.72, 9.44, 9.95], [-2.36, 11.8, 12.33], [-4.72, 9.44, 12.7], [-2.36, 11.8, 15.56], [-4.72, 9.44, 15.93], [-4.72, 11.8, 18.25], [-2.36, 9.44, 18.25], [-2.36, 11.8, 18.25], [-4.72, 9.44, 20.56], [-2.36, 11.8, 20.93], [-4.72, 9.44, 23.79], [-2.36, 11.8, 24.16], [-2.35, 9.44, 26.49], [-4.72, 11.8, 26.43], [-4.76, 9.46, 26.6], [-2.32, 11.74, 28.77], [-4.64, 4.52, 28.9], [4.72, 9.44, 7.48], [-7.09, 7.08, 7.63], [-7.09, 4.72, 10.01], [-0.0, 2.36, 10.01], [4.72, 9.44, 9.95], [-7.08, 7.08, 12.33], [0.0, 0.0, 12.7], [-7.08, 7.08, 15.56], [0.0, 0.0, 15.93], [-0.0, 2.36, 18.25], [-7.08, 4.72, 18.25], [-7.08, 7.08, 18.25], [0.0, 0.0, 20.56], [-7.08, 7.08, 20.93], [0.0, 0.0, 23.79], [-7.08, 7.08, 24.16], [-7.05, 4.71, 26.42], [0.02, 2.35, 26.51], [-9.4, 4.7, 26.6], [-7.08, 7.09, 28.93], [-4.92, 9.46, 29.01], [-0.0, 4.72, 7.48], [2.36, 7.08, 7.63], [2.36, 4.72, 10.01], [-0.0, 7.08, 10.01], [-0.0, 4.72, 9.95], [2.36, 7.08, 12.33], [-0.0, 4.72, 12.7], [2.36, 7.08, 15.56], [-0.0, 4.72, 15.93], [0.0, 7.08, 18.25], [2.36, 4.72, 18.25], [2.36, 7.08, 18.25], [-0.0, 4.72, 20.56], [2.36, 7.08, 20.93], [-0.0, 4.72, 23.79], [2.36, 7.08, 24.16], [2.34, 4.73, 26.42], [-0.02, 7.17, 26.41], [-0.02, 4.76, 26.57], [2.34, 7.15, 28.77], [-9.23, 4.7, 29.01], [-0.0, 9.44, 7.48], [-2.37, 2.36, 7.63], [2.36, 9.44, 10.01], [-0.0, 11.8, 10.01], [-0.0, 9.44, 9.95], [-2.36, 2.36, 12.33], [-0.0, 9.44, 12.7], [-2.36, 2.36, 15.56], [-0.0, 9.44, 15.93], [-4.72, 2.36, 18.25], [2.36, 9.44, 18.25], [-2.36, 2.36, 18.25], [-0.0, 9.44, 20.56], [-2.36, 2.36, 20.93], [-0.0, 9.44, 23.79], [-2.36, 2.36, 24.16], [2.36, 9.46, 26.48], [0.02, 11.72, 26.41], [0.0, 9.44, 26.23], [-2.23, 2.29, 28.95], [-0.08, 4.94, 28.9], [-1.54, 12.21, 42.58], [-1.19, 10.06, 42.91], [1.24, 8.85, 42.92], [0.03, 9.45, 40.97], [2.0, 10.43, 40.92], [-0.37, 11.62, 40.92], [-1.55, 12.21, 39.08], [-1.11, 10.03, 39.09], [1.17, 8.88, 39.09], [0.03, 9.45, 37.26], [2.02, 10.43, 37.26], [-0.39, 11.63, 37.26], [-1.54, 12.2, 35.43], [-1.12, 10.03, 35.42], [1.17, 8.88, 35.42], [0.02, 9.45, 33.55], [1.97, 10.45, 33.64], [-0.37, 11.66, 33.55], [-1.58, 12.25, 31.82], [-1.08, 10.07, 31.66], [1.13, 8.85, 31.66], [3.18, 9.85, 42.58], [3.53, 7.7, 42.91], [-3.48, 11.21, 42.92], [-4.7, 11.81, 40.97], [-2.72, 12.79, 40.92], [4.35, 9.26, 40.92], [3.18, 9.85, 39.08], [3.61, 7.66, 39.09], [-3.55, 11.25, 39.09], [-4.69, 11.81, 37.26], [-2.7, 12.79, 37.26], [4.34, 9.27, 37.26], [3.17, 9.85, 35.45], [3.59, 7.67, 35.43], [-3.53, 11.24, 35.43], [-4.7, 11.82, 33.58], [-2.72, 12.79, 33.59], [4.3, 9.28, 33.6], [3.05, 9.87, 31.9], [3.53, 7.74, 31.83], [-3.49, 11.17, 31.83], [-3.12, 9.06, 42.58], [-2.76, 6.92, 42.91], [-0.33, 5.7, 42.92], [-1.55, 6.31, 40.97], [0.42, 7.29, 40.92], [-1.95, 8.47, 40.92], [-3.12, 9.06, 39.08], [-2.69, 6.88, 39.09], [-0.41, 5.74, 39.09], [-1.54, 6.3, 37.26], [0.44, 7.28, 37.26], [-1.96, 8.48, 37.26], [-3.11, 9.06, 35.45], [-2.69, 6.87, 35.41], [-0.4, 5.73, 35.42], [-1.56, 6.28, 33.56], [0.42, 7.25, 33.55], [-1.93, 8.46, 33.64], [-3.0, 9.05, 31.9], [-2.87, 6.94, 32.03], [-0.24, 5.46, 31.27], [1.6, 6.7, 42.58], [1.96, 4.55, 42.91], [-5.05, 8.06, 42.92], [-6.27, 8.67, 40.97], [-4.3, 9.65, 40.92], [2.78, 6.11, 40.92], [1.6, 6.7, 39.08], [2.03, 4.52, 39.09], [-5.13, 8.1, 39.09], [-6.27, 8.66, 37.26], [-4.28, 9.64, 37.26], [2.76, 6.12, 37.26], [1.59, 6.7, 35.43], [2.02, 4.52, 35.42], [-5.11, 8.09, 35.43], [-6.26, 8.69, 33.58], [-4.26, 9.63, 33.6], [2.76, 6.12, 33.59], [1.63, 6.65, 31.82], [1.97, 4.53, 31.81], [-5.01, 8.31, 31.58], [-4.69, 5.91, 42.58], [-4.34, 3.77, 42.91], [-1.91, 2.55, 42.92], [-3.12, 3.16, 40.97], [-1.15, 4.14, 40.92], [-3.52, 5.32, 40.92], [-4.69, 5.91, 39.08], [-4.26, 3.73, 39.09], [-1.98, 2.59, 39.09], [-3.12, 3.16, 37.26], [-1.13, 4.13, 37.26], [-3.53, 5.33, 37.26], [-4.7, 5.91, 35.43], [-4.28, 3.74, 35.42], [-1.98, 2.59, 35.41], [-3.11, 3.18, 33.58], [-1.08, 4.12, 33.52], [-3.59, 5.34, 33.51], [-4.79, 6.1, 31.81], [-4.46, 4.02, 31.24], [-1.82, 2.54, 32.01], [0.03, 3.55, 42.58], [0.39, 1.41, 42.91], [-6.63, 4.91, 42.92], [-7.84, 5.52, 40.97], [-5.87, 6.5, 40.92], [1.2, 2.96, 40.92], [0.03, 3.55, 39.08], [0.46, 1.37, 39.09], [-6.7, 4.95, 39.09], [-7.84, 5.52, 37.26], [-5.85, 6.49, 37.26], [1.19, 2.97, 37.26], [0.03, 3.55, 35.43], [0.44, 1.37, 35.43], [-6.69, 4.94, 35.42], [-7.86, 5.49, 33.58], [-5.89, 6.53, 33.6], [1.22, 2.93, 33.6], [0.12, 3.36, 31.81], [0.33, 1.16, 31.6], [-6.65, 4.94, 31.81]], "relaxed_positions_A": [[-4.72, 4.72, 7.48], [-2.37, 7.08, 7.63], [-2.36, 4.72, 10.01], [-4.72, 7.08, 10.01], [-4.72, 4.72, 9.95], [-2.36, 7.08, 12.33], [-4.72, 4.72, 12.7], [-2.36, 7.08, 15.56], [-4.72, 4.72, 15.93], [-4.72, 7.08, 18.25], [-2.36, 4.72, 18.25], [-2.36, 7.08, 18.25], [-4.72, 4.72, 20.56], [-2.36, 7.08, 20.93], [-4.72, 4.72, 23.79], [-2.36, 7.08, 24.16], [-2.36, 4.72, 26.4], [-4.75, 7.15, 26.51], [-4.69, 4.68, 26.57], [-2.55, 7.22, 28.94], [0.01, 9.45, 29.67], [-4.72, 9.44, 7.48], [-2.37, 11.8, 7.63], [-2.36, 9.44, 10.01], [-4.72, 11.8, 10.01], [-4.72, 9.44, 9.95], [-2.36, 11.8, 12.33], [-4.72, 9.44, 12.7], [-2.36, 11.8, 15.56], [-4.72, 9.44, 15.93], [-4.72, 11.8, 18.25], [-2.36, 9.44, 18.25], [-2.36, 11.8, 18.25], [-4.72, 9.44, 20.56], [-2.36, 11.8, 20.93], [-4.72, 9.44, 23.79], [-2.36, 11.8, 24.16], [-2.41, 9.44, 26.48], [-4.72, 11.8, 26.47], [-4.75, 9.47, 26.18], [-2.3, 11.69, 28.78], [-4.59, 4.48, 28.91], [4.72, 9.44, 7.48], [-7.09, 7.08, 7.63], [-7.09, 4.72, 10.01], [-0.0, 2.36, 10.01], [4.72, 9.44, 9.95], [-7.08, 7.08, 12.33], [0.0, 0.0, 12.7], [-7.08, 7.08, 15.56], [0.0, 0.0, 15.93], [0.0, 2.36, 18.25], [-7.08, 4.72, 18.25], [-7.08, 7.08, 18.25], [0.0, 0.0, 20.56], [-7.08, 7.08, 20.93], [0.0, 0.0, 23.79], [-7.08, 7.08, 24.16], [-7.09, 4.7, 26.43], [0.03, 2.29, 26.51], [-9.41, 4.7, 26.18], [-7.09, 7.08, 28.87], [-5.36, 9.49, 29.79], [-0.0, 4.72, 7.48], [2.36, 7.08, 7.63], [2.36, 4.72, 10.01], [-0.0, 7.08, 10.01], [-0.0, 4.72, 9.95], [2.36, 7.08, 12.33], [0.0, 4.72, 12.7], [2.36, 7.08, 15.56], [0.0, 4.72, 15.93], [0.0, 7.08, 18.25], [2.36, 4.72, 18.25], [2.36, 7.08, 18.25], [0.0, 4.72, 20.56], [2.36, 7.08, 20.93], [0.0, 4.72, 23.79], [2.36, 7.08, 24.16], [2.37, 4.75, 26.42], [-0.02, 7.18, 26.41], [-0.03, 4.77, 26.57], [2.31, 7.19, 28.77], [-8.82, 4.65, 29.8], [-0.0, 9.44, 7.48], [-2.37, 2.36, 7.63], [2.36, 9.44, 10.01], [-0.0, 11.8, 10.01], [-0.0, 9.44, 9.95], [-2.36, 2.36, 12.33], [0.0, 9.44, 12.7], [-2.36, 2.36, 15.56], [0.0, 9.44, 15.93], [-4.72, 2.36, 18.25], [2.36, 9.44, 18.25], [-2.36, 2.36, 18.25], [0.0, 9.44, 20.56], [-2.36, 2.36, 20.93], [0.0, 9.44, 23.79], [-2.36, 2.36, 24.16], [2.41, 9.45, 26.47], [0.02, 11.71, 26.41], [0.0, 9.44, 26.21], [-2.17, 2.22, 28.94], [-0.13, 4.97, 28.91], [-1.55, 12.21, 42.58], [-1.2, 10.07, 42.91], [1.24, 8.85, 42.92], [0.02, 9.46, 40.97], [1.99, 10.44, 40.92], [-0.38, 11.63, 40.92], [-1.55, 12.21, 39.08], [-1.12, 10.03, 39.09], [1.16, 8.89, 39.1], [0.02, 9.46, 37.26], [2.01, 10.43, 37.26], [-0.39, 11.63, 37.26], [-1.56, 12.21, 35.43], [-1.12, 10.03, 35.45], [1.16, 8.88, 35.45], [0.02, 9.46, 33.61], [1.94, 10.47, 33.7], [-0.35, 11.64, 33.58], [-1.56, 12.21, 31.89], [-1.04, 10.04, 31.66], [1.08, 8.88, 31.66], [3.17, 9.85, 42.58], [3.53, 7.71, 42.91], [-3.49, 11.22, 42.92], [-4.7, 11.82, 40.97], [-2.73, 12.8, 40.92], [4.34, 9.26, 40.92], [3.17, 9.85, 39.08], [3.6, 7.67, 39.09], [-3.56, 11.25, 39.1], [-4.7, 11.82, 37.26], [-2.71, 12.79, 37.26], [4.33, 9.27, 37.26], [3.17, 9.85, 35.46], [3.6, 7.67, 35.43], [-3.56, 11.25, 35.43], [-4.7, 11.82, 33.55], [-2.73, 12.78, 33.6], [4.29, 9.27, 33.6], [2.98, 9.93, 31.97], [3.55, 7.79, 31.79], [-3.5, 11.14, 31.81], [-3.13, 9.06, 42.58], [-2.77, 6.92, 42.91], [-0.34, 5.71, 42.92], [-1.56, 6.31, 40.97], [0.42, 7.29, 40.92], [-1.95, 8.48, 40.92], [-3.13, 9.06, 39.08], [-2.7, 6.88, 39.09], [-0.41, 5.74, 39.1], [-1.55, 6.31, 37.26], [0.44, 7.28, 37.26], [-1.97, 8.48, 37.26], [-3.13, 9.07, 35.46], [-2.7, 6.88, 35.43], [-0.39, 5.73, 35.45], [-1.56, 6.28, 33.63], [0.4, 7.27, 33.58], [-1.9, 8.45, 33.69], [-2.95, 9.0, 31.96], [-2.82, 6.87, 32.0], [-0.24, 5.48, 31.31], [1.6, 6.7, 42.58], [1.95, 4.56, 42.91], [-5.06, 8.07, 42.92], [-6.28, 8.67, 40.97], [-4.31, 9.65, 40.92], [2.77, 6.12, 40.92], [1.59, 6.7, 39.08], [2.03, 4.52, 39.09], [-5.14, 8.1, 39.1], [-6.27, 8.67, 37.26], [-4.29, 9.64, 37.26], [2.75, 6.12, 37.26], [1.6, 6.71, 35.43], [2.04, 4.52, 35.43], [-5.12, 8.1, 35.44], [-6.25, 8.71, 33.6], [-4.25, 9.65, 33.6], [2.77, 6.13, 33.59], [1.61, 6.7, 31.88], [2.13, 4.57, 31.65], [-5.0, 8.28, 31.67], [-4.7, 5.92, 42.58], [-4.34, 3.77, 42.91], [-1.91, 2.56, 42.92], [-3.13, 3.16, 40.97], [-1.16, 4.14, 40.92], [-3.53, 5.33, 40.92], [-4.7, 5.92, 39.08], [-4.27, 3.73, 39.09], [-1.99, 2.59, 39.1], [-3.13, 3.16, 37.26], [-1.14, 4.14, 37.26], [-3.54, 5.34, 37.26], [-4.71, 5.91, 35.42], [-4.29, 3.74, 35.45], [-1.98, 2.59, 35.43], [-3.12, 3.19, 33.64], [-1.1, 4.14, 33.53], [-3.58, 5.34, 33.53], [-4.81, 6.08, 31.87], [-4.44, 3.99, 31.3], [-1.86, 2.61, 32.0], [0.02, 3.56, 42.58], [0.38, 1.41, 42.91], [-6.63, 4.92, 42.92], [-7.85, 5.52, 40.97], [-5.88, 6.5, 40.92], [1.19, 2.97, 40.92], [0.02, 3.56, 39.08], [0.45, 1.37, 39.09], [-6.71, 4.95, 39.1], [-7.85, 5.52, 37.26], [-5.86, 6.5, 37.26], [1.18, 2.98, 37.26], [0.03, 3.56, 35.42], [0.44, 1.37, 35.44], [-6.71, 4.95, 35.43], [-7.88, 5.48, 33.6], [-5.93, 6.54, 33.6], [1.25, 2.93, 33.6], [0.13, 3.38, 31.87], [0.31, 1.18, 31.67], [-6.81, 4.9, 31.66]], "largest_force_eV_per_A": 0.043}, "notes_on_the_results": {"warnings": ["The crystals have begun to react or mix, and the values include that. These atoms have lost at least half of their shortest bonds to their own crystal, and are bonded to the other: 2 Ca of Ca₄Bi₂O (from O to H)."]}, "run_times": ["structure search with the learned potential PET-MAD and D3 (231 atoms): 378 s on 16 vCPUs (AMD EPYC).", "r²SCAN+rVV10 potentials and edges of a bulk crystal in our DFT code (7 atoms): 9 s on 16 vCPUs (Intel Xeon).", "HSE06 band edges of a bulk crystal in our DFT code (7 atoms): 7 s on 16 vCPUs (AMD EPYC).", "r²SCAN+rVV10 relaxation of a slab in our DFT code, 3 runs (105 to 231 atoms): 55 to 1,345 s each on 16 vCPUs (AMD EPYC, Intel Xeon).", "r²SCAN+rVV10 single point of a slab in our DFT code (231 atoms): 472 s on 60 vCPUs (Intel Xeon).", "r²SCAN+rVV10 single point of a slab in our DFT code, 2 runs (105 to 126 atoms): 64 to 342 s each on 16 vCPUs (Intel Xeon)."]}